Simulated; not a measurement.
{"formula": "Gd2Pd2O5", "space_group": "P4_2/m", "property": "phonon spectrum", "method": {"name": "harmonic phonons by finite displacements in r²SCAN", "program": "The DFT code for the forces and phonopy 4.13 for the interpolation, with our own scripts for the force constants and sums", "known_error": "In our tests of r²SCAN on magnetic insulators, mostly with a U, the highest optical frequency at Γ, without any longitudinal shift, was typically 1% from the measured one and at worst 35% (17 crystals), and the entropy, which lacks the spins' part, up to 22% too low (4)."}, "notes": ["The force constants are from frozen waves at 6 distinct wavevectors, on a superlattice that is at least 11 Å across.", "The LO–TO splitting is from Born charges and ε∞ found by perturbation theory with PBEsol, on the crystal as relaxed in PBEsol, so the longitudinal modes and the highest frequency are less sure than the rest.", "The optical frequencies at Γ are without the shift of the longitudinal modes.", "The sums over the modes are given whether or not the crystal survives to each temperature, and leave out anharmonicity, thermal expansion and the spins' part.", "An instability between the calculated wavevectors could be missed, as could a weak one to a uniform strain.", "The Debye temperature is that of a Debye spectrum with the same mean frequency, and can lie far from the usual one, which rests on the sound waves.", "The dispersion's lines are in the reciprocal axes of the conventional cell, and run from Γ up to the wave that doubles the primitive cell. A point with * is interpolated, which is least sure for the lowest branches, and can make a real mode imaginary. At ζ = 0 the longitudinal modes have their shift for that direction.", "The remaining notes are on the crystal's structure and ground state.", "The gap in r²SCAN is typically 20 to 30% too narrow, by our tests.", "r²SCAN can choose the wrong magnetic order, or give one to a crystal that really has none."], "values": {"has_imaginary_modes": false, "highest_frequency_cm-1": 617, "optical_frequencies_at_gamma_cm-1": [96, 96, 99, 101, 101, 108, 112, 129, 129, 145, 154, 154, 159, 159, 161, 174, 184, 189, 189, 202, 241, 276, 294, 294, 318, 342, 342, 352, 362, 362, 383, 395, 437, 445, 445, 447, 447, 457, 508, 508, 515, 519, 551, 552, 552, 566, 567, 568, 593, 593, 604], "highest_longitudinal_frequency_at_gamma_cm-1": 611, "frequencies_at_zone_boundary_cm-1": {"X": [52, 57, 62, 69, 99, 104, 107, 112, 121, 124, 134, 134, 136, 140, 144, 158, 162, 170, 170, 182, 185, 194, 206, 234, 244, 284, 312, 318, 344, 345, 363, 367, 379, 383, 394, 423, 442, 449, 455, 466, 485, 486, 523, 530, 542, 551, 558, 563, 564, 566, 568, 592, 595, 606], "Z": [53, 53, 82, 82, 107, 107, 114, 114, 126, 126, 131, 131, 144, 144, 154, 154, 174, 174, 181, 181, 189, 189, 205, 205, 300, 300, 319, 319, 326, 326, 378, 378, 396, 396, 423, 423, 464, 464, 467, 467, 477, 477, 502, 502, 512, 512, 553, 553, 567, 567, 568, 568, 617, 617], "M": [56, 76, 76, 80, 86, 101, 101, 103, 125, 125, 134, 136, 140, 140, 159, 160, 160, 162, 167, 189, 194, 194, 196, 224, 239, 293, 293, 305, 343, 371, 371, 373, 381, 381, 402, 414, 430, 438, 438, 471, 471, 511, 513, 535, 543, 546, 546, 554, 567, 567, 574, 586, 604, 604], "R": [76, 78, 83, 89, 96, 97, 105, 126, 131, 136, 136, 137, 142, 151, 152, 154, 155, 174, 175, 175, 195, 198, 201, 203, 272, 300, 307, 321, 331, 346, 353, 362, 402, 407, 424, 431, 452, 463, 474, 475, 475, 477, 493, 512, 515, 528, 552, 559, 563, 564, 573, 577, 598, 599], "A": [78, 78, 94, 94, 106, 106, 108, 108, 127, 127, 146, 146, 148, 148, 157, 157, 163, 163, 174, 174, 194, 194, 204, 204, 277, 277, 320, 320, 342, 342, 350, 350, 406, 406, 420, 420, 451, 451, 463, 463, 493, 493, 504, 504, 531, 531, 554, 554, 570, 570, 577, 577, 584, 584]}, "dispersion_cm-1": {"(ζ, 0, 0)": {"ζ = 0": [0, 0, 0, 96, 96, 99, 101, 108, 108, 112, 129, 145, 152, 154, 154, 159, 159, 161, 173, 184, 189, 197, 202, 241, 276, 294, 294, 318, 342, 352, 362, 362, 366, 383, 395, 437, 445, 445, 447, 457, 487, 508, 515, 519, 539, 551, 552, 552, 566, 567, 568, 593, 599, 604], "ζ = 1/4*": [28, 34, 64, 82, 86, 100, 100, 111, 118, 123, 130, 139, 143, 147, 154, 156, 162, 167, 170, 184, 187, 196, 204, 238, 257, 289, 305, 319, 343, 347, 362, 368, 371, 384, 392, 429, 443, 449, 451, 462, 486, 494, 520, 525, 545, 549, 552, 559, 565, 567, 567, 594, 597, 604], "ζ = 1/2": [52, 57, 62, 69, 99, 104, 107, 112, 121, 124, 134, 134, 136, 140, 144, 158, 162, 170, 170, 182, 185, 194, 206, 234, 244, 284, 312, 318, 344, 345, 363, 367, 379, 383, 394, 423, 442, 449, 455, 466, 485, 486, 523, 530, 542, 551, 558, 563, 564, 566, 568, 592, 595, 606]}, "(ζ, ζ, 0)": {"ζ = 0": [0, 0, 0, 96, 96, 99, 101, 108, 108, 112, 129, 145, 152, 154, 154, 159, 159, 161, 173, 184, 189, 197, 202, 241, 276, 294, 294, 318, 342, 352, 362, 362, 366, 383, 395, 437, 445, 445, 447, 457, 487, 508, 515, 519, 539, 551, 552, 552, 566, 567, 568, 593, 599, 604], "ζ = 1/4*": [39, 44, 74, 79, 91, 98, 103, 109, 117, 124, 127, 141, 142, 145, 153, 156, 159, 169, 169, 184, 188, 198, 203, 237, 245, 293, 300, 316, 343, 351, 369, 374, 375, 383, 392, 428, 433, 443, 461, 465, 467, 505, 516, 537, 540, 542, 554, 561, 562, 567, 571, 592, 600, 603], "ζ = 1/2": [56, 76, 76, 80, 86, 101, 101, 103, 125, 125, 134, 136, 140, 140, 159, 160, 160, 162, 167, 189, 194, 194, 196, 224, 239, 293, 293, 305, 343, 371, 371, 373, 381, 381, 402, 414, 430, 438, 438, 471, 471, 511, 513, 535, 543, 546, 546, 554, 567, 567, 574, 586, 604, 604]}, "(0, 0, ζ)": {"ζ = 0": [0, 0, 0, 96, 96, 99, 101, 101, 112, 129, 129, 129, 145, 154, 154, 159, 159, 161, 173, 184, 189, 189, 202, 241, 276, 294, 294, 342, 342, 344, 362, 362, 370, 383, 395, 437, 445, 445, 447, 447, 462, 508, 508, 515, 519, 551, 552, 552, 566, 567, 593, 593, 604, 611], "ζ = 1/4*": [34, 34, 88, 89, 89, 103, 104, 104, 109, 131, 131, 135, 139, 154, 167, 167, 167, 172, 175, 175, 175, 182, 196, 234, 292, 296, 296, 329, 329, 355, 362, 379, 379, 391, 409, 435, 435, 445, 457, 457, 474, 503, 506, 506, 508, 550, 551, 551, 560, 568, 582, 582, 610, 615], "ζ = 1/2": [53, 53, 82, 82, 107, 107, 114, 114, 126, 126, 131, 131, 144, 144, 154, 154, 174, 174, 181, 181, 189, 189, 205, 205, 300, 300, 319, 319, 326, 326, 378, 378, 396, 396, 423, 423, 464, 464, 467, 467, 477, 477, 502, 502, 512, 512, 553, 553, 567, 567, 568, 568, 617, 617]}}, "density_of_states": {"bin_width_cm-1": 40, "percent_of_modes": [0, 4, 11, 13, 13, 3, 2, 5, 6, 6, 5, 8, 6, 8, 10, 2]}, "mean_frequency_cm-1": 315, "mean_frequency_by_element_cm-1": {"Gd": 127, "Pd": 204, "O": 435}, "debye_temperature_of_the_mean_frequency_K": 604, "widest_gap_cm-1": 0, "zero_point_energy_meV_per_atom": 58.6, "vibrational_free_energy_meV_per_atom": {"50 K": 58, "100 K": 56, "200 K": 45, "298 K": 26, "600 K": -70, "1000 K": -254}, "vibrational_entropy_J_per_K_mol_atoms": {"50 K": 1.8, "100 K": 6.2, "200 K": 15.1, "298 K": 22.4, "600 K": 37.8, "1000 K": 50.0}, "isochoric_heat_capacity_J_per_K_mol_atoms": {"50 K": 3.9, "100 K": 9.3, "200 K": 16.4, "298 K": 20.0, "600 K": 23.5, "1000 K": 24.4}, "isochoric_specific_heat_at_298_K_J_per_g_K": 0.297, "mean_on_site_force_constant_N_per_m": {"Gd": 180, "Pd": 357, "O": 193}, "rms_displacement_along_one_axis_at_298_K_Å": {"Gd": 0.071, "Pd": 0.062, "O": 0.077}, "rms_displacement_along_one_axis_at_0_K_Å": {"Gd": 0.032, "Pd": 0.032, "O": 0.054}, "rms_displacement_by_axis_at_298_K_Å": {"Gd": {"c": 0.072, "perpendicular to c": 0.071}, "Pd": {"c": 0.058, "perpendicular to c": 0.064}, "O": {"c": 0.073, "perpendicular to c": 0.079}}}, "structure": {"cell": {"a": 6.472, "c": 5.507}, "sites": [["Gd", "4j", 0.1046, 0.2583, 0], ["Pd", "4j", 0.4043, 0.6997, 0], ["O", "2e", 0, 0, 0.25], ["O", "8k", 0.1919, 0.6029, 0.2417]], "relaxed_in": "r²SCAN", "starting_structure": "a guess, made by putting other elements into another crystal's structure, and relaxing or resizing it with learned potentials"}, "ground_state": {"method": "r²SCAN", "program": "dft", "energy_above_hull_meV_per_atom": 0, "magnetic_order": "antiferromagnetic"}, "notes_on_the_results": {"notes": ["The zone's boundary is listed only where a wave doubles the cell. The softest mode there has 86% of its kinetic energy on Gd, and moves the atoms mostly along c.", "The spectrum has no gap wider than 6 cm⁻¹.", "The forces are those of its calculated antiferromagnetic order at 0 K."]}, "run_times": {"this_property": ["r²SCAN single point, 69 runs (spin-polarised): from 25 s (18 atoms, 128 k-points) to 4.0 min (36 atoms, 4×4×4 k-mesh) on 16 vCPUs, summing to 2.4 h.", "PBEsol single point (18 atoms, 36 k-points, spin-polarised): 22 s on 4 vCPUs (Intel Xeon).", "PBEsol single point (18 atoms, 160 k-points, spin-polarised): 21 s on 16 vCPUs (Intel Xeon).", "PBEsol relaxation (18 atoms, 36 k-points, spin-polarised, 6 steps): 13 s on 16 vCPUs (Intel Xeon).", "PBEsol single point with band energies, 2 runs (18 atoms, 160 k-points, spin-polarised): 27 s (bands at 35 k-points) and 29 s (bands at 114 k-points) on 16 vCPUs (Intel Xeon).", "PBEsol DFPT permittivity and Born charges with their ground state (18 atoms, 96 k-points, further k-points of its own for the field's response, spin-polarised): 98 s on 16 vCPUs (Intel Xeon).", "phonopy, phonon spectrum and thermal properties from given force constants (18 atoms): 3 s on 4 vCPUs (AMD EPYC).", "phonopy, phonon density of states from given force constants (18 atoms): 2 s on 4 vCPUs (AMD EPYC).", "phonopy, phonon dispersion from given force constants (18 atoms): 2 s on 4 vCPUs (AMD EPYC).", "Together these used 39 vCPU-hours."]}}